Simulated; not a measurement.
{"formula": "Ra2PtCmO6", "space_group": "Fm-3m", "property": "plasma frequency and Fermi velocity", "method": {"name": "r²SCAN", "program": "The DFT code and BoltzTraP2 26.3.1", "known_error": "In our tests on 28 metals, its plasma frequencies missed the measured ones by 13% in the median and were mostly too high, most of all in the magnets Fe and FeSn, at 1.7 and 2.6 times the measured."}, "notes": ["BoltzTraP2 interpolated the bands from 56 irreducible k-points. The sums over the Fermi surface are at 300 K, without spin–orbit coupling. The plasma frequency is Drude's, unscreened. All electrons are taken to have one mean free path λ, which isn't calculated. Correlations that make electrons heavier are left out.", "In reality an actinide's 5f bands are much changed by spin–orbit coupling and by correlation, which are left out, so these figures are only a rough guide wherever those bands reach the Fermi level.", "These are the figures of the magnetic order that is given, and can change much with that order.", "The remaining notes are on the crystal's structure and ground state.", "Nearly all the compounds of Cm and Ra from which the hull is built are copies of like elements' compounds, so a missing competing phase is likelier than usual.", "Without a U, r²SCAN can turn an insulating oxide or halide with moments into a metal.", "r²SCAN can choose the wrong magnetic order in a metal."], "values": {"plasma_frequency_eV": 1.35, "rms_fermi_velocity_1e5_m_per_s": 0.96, "resistivity_times_mean_free_path_1e-16_ohm_m2": 30.0, "spin_polarisation_of_current_percent": 100}, "structure": {"cell": {"a": 8.531}, "sites": [["Ra", "8c", 0.25, 0.25, 0.25], ["Pt", "4a", 0, 0, 0], ["Cm", "4b", 0.5, 0.5, 0.5], ["O", "24e", 0.2354, 0, 0]], "relaxed_in": "r²SCAN", "starting_structure": "a guess, made by putting other elements into another crystal's structure, with its cell estimated from like compounds, by learned potentials and a fit to DFT's volumes"}, "ground_state": {"method": "r²SCAN", "program": "dft", "energy_above_hull_meV_per_atom": 0, "magnetic_order": "ferromagnetic"}, "notes_on_the_results": {"notes": ["The mean plasma frequency is 1.35 eV for the majority spin and 0.00 eV for the minority spin, which add in squares. In these sums the two spins have 1.17 and 0.00 states per eV and atom. With one relaxation time, the current's spin polarisation is 100%, in favour of the majority spin."]}, "run_times": {"this_property": ["r²SCAN single point with band energies (10 atoms, 8×8×8 k-mesh, bands at 29 k-points, spin-polarised): 64 s on 4 vCPUs (Intel Xeon).", "r²SCAN single point with band energies, 2 runs (10 atoms, 8×8×8 k-mesh, spin-polarised): 18 s (bands at 56 k-points) and 51 s (bands at 320 k-points) on 16 vCPUs (Intel Xeon).", "BoltzTraP2, band interpolation and Boltzmann transport, 2 runs (10 atoms, 7 bands): 4 s (56 irreducible k-points) and 5 s (29 irreducible k-points) on 4 vCPUs (AMD EPYC).", "Together these used 23 vCPU-minutes."]}}